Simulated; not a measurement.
{"series": "Diffusion of Sb along grain boundaries of Ir (fcc)", "what_changes": "the boundary", "about": "These values are gathered from the members' own records, and the series may have further members that aren't given here. A pair of members is compared in the methods that have both. The methods disagree on it if two put it in opposite orders, each by more than any stated margin, and it's otherwise too close to tell if one is within that margin. Signs are counted likewise. A percentage is null where the mean size is within the margin. Agreement between methods doesn't show that they're right.", "quantities": [{"quantity": "activation energy in the easiest direction, in eV", "methods_and_checks": ["r²SCAN forms and saddles in the DFT code, from a learned potential's search, with the other methods as single points on those structures, scaled to their own lattices. They're at 0 K, with one defect in a small periodic cell. Each activation energy counts from the lowest state in its own cell, so a boundary that binds the mover can have a higher one than the crystal and still carry more. H, B, C, N and O were made to travel only as interstitials. This sort missed its lab check, of activation energies in metals. Differences between guests in one metal were off by 0.41 eV, or 148% of their measured size. Differences between metals' self-diffusion were off by 0.50 eV, or 54% of their measured size. Most guests' measurements are of the triple product, which includes segregation, and were compared with the route's top over the guest in the perfect crystal. The median of three of our higher-energy boundaries stood for a polycrystal. Each was taken in its easiest direction, though a real polycrystal needs the harder ones too."], "members": [{"member": "Σ11 (113)[1-10] symmetric tilt boundary", "r²SCAN": 2.48, "PBEsol": 2.71, "RPBE": 2.3}, {"member": "Σ5 (210)[001] symmetric tilt boundary", "r²SCAN": 2.5, "PBEsol": 2.59, "RPBE": 2.26}, {"member": "Σ5 (310)[001] symmetric tilt boundary", "r²SCAN": 2.5, "PBEsol": 2.65, "RPBE": 2.36}], "agreement": {"margin": 0.05, "all methods": {"on_each_member's_sign": {"agree": 3, "disagree": 0}, "on_each_pair's_order": {"agree": 0, "disagree": 1, "too_close_to_tell": 2}}, "PBEsol against r²SCAN": {"on_each_member's_sign": {"agree": 3, "disagree": 0}, "on_each_pair's_order": {"agree": 0, "disagree": 0, "too_close_to_tell": 3}, "mean_difference": 0.157, "mean_absolute_difference_as_percent_of_the_mean_size": 6.3, "mean_absolute_difference_in_changes_between_members_as_percent_of_their_mean_size": null}, "RPBE against r²SCAN": {"on_each_member's_sign": {"agree": 3, "disagree": 0}, "on_each_pair's_order": {"agree": 0, "disagree": 0, "too_close_to_tell": 3}, "mean_difference": -0.187, "mean_absolute_difference_as_percent_of_the_mean_size": 7.5, "mean_absolute_difference_in_changes_between_members_as_percent_of_their_mean_size": null}}}, {"quantity": "segregation energy of the lowest state, in eV (negative where it's bound)", "methods_and_checks": ["r²SCAN forms and saddles in the DFT code, from a learned potential's search, with the other methods as single points on those structures, scaled to their own lattices. They're at 0 K, with one defect in a small periodic cell. Each activation energy counts from the lowest state in its own cell, so a boundary that binds the mover can have a higher one than the crystal and still carry more. H, B, C, N and O were made to travel only as interstitials. This sort missed its lab check, of activation energies in metals. Differences between guests in one metal were off by 0.41 eV, or 148% of their measured size. Differences between metals' self-diffusion were off by 0.50 eV, or 54% of their measured size. Most guests' measurements are of the triple product, which includes segregation, and were compared with the route's top over the guest in the perfect crystal. The median of three of our higher-energy boundaries stood for a polycrystal. Each was taken in its easiest direction, though a real polycrystal needs the harder ones too."], "members": [{"member": "Σ11 (113)[1-10] symmetric tilt boundary", "r²SCAN": -0.63, "PBEsol": -0.65, "RPBE": -0.6}, {"member": "Σ5 (210)[001] symmetric tilt boundary", "r²SCAN": -1.24, "PBEsol": -1.26, "RPBE": -1.17}, {"member": "Σ5 (310)[001] symmetric tilt boundary", "r²SCAN": -1.3, "PBEsol": -1.44, "RPBE": -1.33}], "agreement": {"margin": 0.05, "all methods": {"on_each_member's_sign": {"agree": 3, "disagree": 0}, "on_each_pair's_order": {"agree": 3, "disagree": 0}}, "PBEsol against r²SCAN": {"on_each_member's_sign": {"agree": 3, "disagree": 0}, "on_each_pair's_order": {"agree": 3, "disagree": 0}, "mean_difference": -0.06, "mean_absolute_difference_as_percent_of_the_mean_size": 5.7, "mean_absolute_difference_in_changes_between_members_as_percent_of_their_mean_size": 17.9}, "RPBE against r²SCAN": {"on_each_member's_sign": {"agree": 3, "disagree": 0}, "on_each_pair's_order": {"agree": 3, "disagree": 0}, "mean_difference": 0.0233, "mean_absolute_difference_as_percent_of_the_mean_size": 4.1, "mean_absolute_difference_in_changes_between_members_as_percent_of_their_mean_size": 14.9}}}, {"quantity": "activation energy in the easiest direction less the perfect crystal's, in eV", "methods_and_checks": ["r²SCAN forms and saddles in the DFT code, from a learned potential's search, with the other methods as single points on those structures, scaled to their own lattices. They're at 0 K, with one defect in a small periodic cell. Each activation energy counts from the lowest state in its own cell, so a boundary that binds the mover can have a higher one than the crystal and still carry more. H, B, C, N and O were made to travel only as interstitials. This sort missed its lab check, of activation energies in metals. Differences between guests in one metal were off by 0.41 eV, or 148% of their measured size. Differences between metals' self-diffusion were off by 0.50 eV, or 54% of their measured size. Most guests' measurements are of the triple product, which includes segregation, and were compared with the route's top over the guest in the perfect crystal. The median of three of our higher-energy boundaries stood for a polycrystal. Each was taken in its easiest direction, though a real polycrystal needs the harder ones too."], "members": [{"member": "Σ11 (113)[1-10] symmetric tilt boundary", "r²SCAN": -1.27, "PBEsol": -1.38, "RPBE": -1.2}, {"member": "Σ5 (210)[001] symmetric tilt boundary", "r²SCAN": -1.26, "PBEsol": -1.5, "RPBE": -1.25}, {"member": "Σ5 (310)[001] symmetric tilt boundary", "r²SCAN": -1.26, "PBEsol": -1.45, "RPBE": -1.15}], "agreement": {"margin": 0.05, "all methods": {"on_each_member's_sign": {"agree": 3, "disagree": 0}, "on_each_pair's_order": {"agree": 0, "disagree": 0, "too_close_to_tell": 3}}, "PBEsol against r²SCAN": {"on_each_member's_sign": {"agree": 3, "disagree": 0}, "on_each_pair's_order": {"agree": 0, "disagree": 0, "too_close_to_tell": 3}, "mean_difference": -0.18, "mean_absolute_difference_as_percent_of_the_mean_size": 14.2, "mean_absolute_difference_in_changes_between_members_as_percent_of_their_mean_size": null}, "RPBE against r²SCAN": {"on_each_member's_sign": {"agree": 3, "disagree": 0}, "on_each_pair's_order": {"agree": 0, "disagree": 0, "too_close_to_tell": 3}, "mean_difference": 0.0633, "mean_absolute_difference_as_percent_of_the_mean_size": 5.0, "mean_absolute_difference_in_changes_between_members_as_percent_of_their_mean_size": null}}}, {"quantity": "activation energy of that mover's dilute flux in the easiest direction less the perfect crystal's, in eV (with the segregation energy counted)", "methods_and_checks": ["r²SCAN forms and saddles in the DFT code, from a learned potential's search, with the other methods as single points on those structures, scaled to their own lattices. They're at 0 K, with one defect in a small periodic cell. Each activation energy counts from the lowest state in its own cell, so a boundary that binds the mover can have a higher one than the crystal and still carry more. H, B, C, N and O were made to travel only as interstitials. This sort missed its lab check, of activation energies in metals. Differences between guests in one metal were off by 0.41 eV, or 148% of their measured size. Differences between metals' self-diffusion were off by 0.50 eV, or 54% of their measured size. Most guests' measurements are of the triple product, which includes segregation, and were compared with the route's top over the guest in the perfect crystal. The median of three of our higher-energy boundaries stood for a polycrystal. Each was taken in its easiest direction, though a real polycrystal needs the harder ones too."], "members": [{"member": "Σ11 (113)[1-10] symmetric tilt boundary", "r²SCAN": -1.9, "PBEsol": -2.03, "RPBE": -1.81}, {"member": "Σ5 (210)[001] symmetric tilt boundary", "r²SCAN": -2.5, "PBEsol": -2.77, "RPBE": -2.42}, {"member": "Σ5 (310)[001] symmetric tilt boundary", "r²SCAN": -2.56, "PBEsol": -2.89, "RPBE": -2.48}], "agreement": {"margin": 0.05, "all methods": {"on_each_member's_sign": {"agree": 3, "disagree": 0}, "on_each_pair's_order": {"agree": 3, "disagree": 0}}, "PBEsol against r²SCAN": {"on_each_member's_sign": {"agree": 3, "disagree": 0}, "on_each_pair's_order": {"agree": 3, "disagree": 0}, "mean_difference": -0.243, "mean_absolute_difference_as_percent_of_the_mean_size": 10.5, "mean_absolute_difference_in_changes_between_members_as_percent_of_their_mean_size": 30.3}, "RPBE against r²SCAN": {"on_each_member's_sign": {"agree": 3, "disagree": 0}, "on_each_pair's_order": {"agree": 3, "disagree": 0}, "mean_difference": 0.0833, "mean_absolute_difference_as_percent_of_the_mean_size": 3.6, "mean_absolute_difference_in_changes_between_members_as_percent_of_their_mean_size": 1.5}}}]}